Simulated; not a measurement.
{"material": "amorphous Si₅₇Y₃₀Sc₁₃ oxynitride with 23% N", "family": "silicate, aluminate and oxynitride glasses", "design": {"Al": 0, "Mg": 0, "Sr": 0, "La": 0, "Y": 30, "Sc": 13, "Ta": 0, "Ti": 0, "nitrogen": 23}, "nominal_atomic_percent": {"Si": 21.92, "Y": 11.53, "Sc": 5.0, "O": 47.4, "N": 14.16}, "method": "One small cell of this glass, which a learned potential quenched from the melt. r²SCAN in the DFT code relaxed the atoms without spin, in a cell whose volume the potential had set, and HSE06 was run on the result. A gap lies between a cell's highest filled and lowest empty levels at Γ, so tail and defect states count. The formation energy is from the elements' crystals and O₂ and N₂ molecules, with no correction. The quench is many orders of magnitude faster than any real melt's, and the glass has no hydrogen or pores, so a deposited film may be denser or lighter. This composition may crystallise, unmix or lose nitrogen when it is really melted.", "check_against_measurements": "None of these values has been checked against measurements.", "atoms_in_the_cell": {"N": 11, "O": 37, "Sc": 4, "Si": 17, "Y": 9}, "shows_crystalline_order": false, "formation_energy_ev_per_atom": -2.825, "r2scan_gap_ev": 3.817, "hse06_gap_ev": 4.901, "relaxation": {"converged": true, "steps": 6, "energy_change_ev": -0.116, "largest_force_left_ev_per_angstrom": 0.05}, "structure_from_the_learned_potential": {"cubic_cell_side_angstrom": 10.051, "positions_angstrom": {"N": [[3.349, 9.426, 3.523], [2.852, 2.349, 3.422], [1.722, 4.803, 3.532], [1.055, 5.288, 6.914], [3.297, 9.439, 0.462], [4.996, 2.548, 0.183], [6.109, 10.01, 0.17], [3.387, 4.644, 8.74], [1.04, 9.911, 5.227], [7.895, 6.1, 7.711], [9.099, 8.084, 6.144]], "O": [[5.022, 0.968, 2.361], [6.852, 6.133, 2.437], [9.945, 3.652, 9.288], [7.38, 2.38, 1.695], [6.441, 8.21, 7.254], [0.892, 9.758, 2.414], [2.844, 3.377, 6.212], [5.95, 8.753, 4.523], [9.961, 1.139, 9.822], [5.311, 8.208, 1.94], [9.376, 6.035, 3.151], [2.305, 2.319, 9.552], [1.36, 7.55, 4.117], [7.025, 7.434, 0.153], [3.717, 7.776, 8.51], [8.519, 3.683, 6.778], [2.986, 4.142, 1.243], [5.877, 4.627, 6.591], [7.648, 5.386, 4.937], [0.96, 7.126, 9.011], [8.584, 9.31, 1.202], [0.627, 2.029, 6.885], [2.033, 9.674, 8.029], [0.784, 2.808, 1.629], [3.748, 8.585, 5.955], [9.059, 2.964, 3.842], [4.491, 1.224, 5.186], [8.454, 8.839, 8.733], [4.977, 6.022, 0.386], [4.468, 0.518, 8.207], [8.408, 0.636, 6.337], [8.647, 9.627, 4.007], [4.339, 6.696, 4.034], [5.606, 3.59, 2.993], [6.789, 1.617, 8.145], [3.536, 5.896, 6.495], [1.337, 6.918, 1.64]], "Sc": [[9.846, 5.516, 8.437], [7.811, 4.35, 3.146], [2.29, 1.099, 6.497], [8.89, 1.959, 7.835]], "Si": [[2.636, 4.696, 7.194], [3.431, 9.362, 8.835], [3.509, 3.407, 9.885], [3.838, 1.045, 3.697], [7.512, 8.987, 0.055], [6.001, 6.849, 1.293], [7.482, 4.913, 6.501], [8.028, 7.807, 7.429], [1.629, 9.196, 3.754], [5.768, 2.486, 1.797], [0.749, 2.508, 10.042], [5.646, 1.271, 9.205], [2.072, 3.487, 2.513], [0.941, 6.268, 3.087], [4.775, 9.594, 1.262], [9.379, 9.654, 5.495], [4.364, 8.255, 4.468]], "Y": [[4.211, 4.618, 4.643], [6.054, 0.11, 6.282], [0.65, 9.027, 0.278], [9.124, 1.145, 2.488], [7.822, 7.501, 4.042], [0.435, 3.658, 5.399], [5.29, 6.263, 8.012], [2.818, 6.43, 0.178], [1.829, 7.636, 6.672]]}}, "structure_relaxed_by_dft": {"cubic_cell_side_angstrom": 10.051, "positions_angstrom": {"N": [[3.346, 9.42, 3.545], [2.825, 2.323, 3.408], [1.756, 4.808, 3.538], [1.077, 5.308, 6.897], [3.31, 9.441, 0.464], [4.986, 2.53, 0.188], [6.114, 10.008, 0.163], [3.368, 4.623, 8.739], [1.03, 9.924, 5.234], [7.917, 6.115, 7.697], [9.049, 8.105, 6.11]], "O": [[5.028, 0.953, 2.375], [6.867, 6.135, 2.425], [9.97, 3.664, 9.295], [7.372, 2.365, 1.688], [6.419, 8.222, 7.297], [0.887, 9.748, 2.425], [2.82, 3.366, 6.209], [5.938, 8.719, 4.549], [9.953, 1.141, 9.826], [5.338, 8.214, 1.933], [9.411, 6.028, 3.16], [2.299, 2.301, 9.561], [1.361, 7.558, 4.13], [7.014, 7.437, 0.139], [3.693, 7.771, 8.52], [8.553, 3.706, 6.774], [2.975, 4.135, 1.236], [5.907, 4.613, 6.631], [7.648, 5.381, 4.936], [0.946, 7.112, 9.028], [8.588, 9.285, 1.203], [0.626, 2.039, 6.911], [2.033, 9.679, 8.045], [0.78, 2.808, 1.625], [3.754, 8.585, 5.971], [9.066, 2.982, 3.812], [4.509, 1.231, 5.155], [8.463, 8.832, 8.727], [4.993, 6.008, 0.391], [4.468, 0.518, 8.202], [8.409, 0.664, 6.339], [8.64, 9.661, 4.0], [4.267, 6.702, 4.003], [5.576, 3.594, 2.96], [6.791, 1.628, 8.149], [3.558, 5.876, 6.482], [1.35, 6.933, 1.646]], "Sc": [[9.858, 5.496, 8.413], [7.826, 4.356, 3.161], [2.258, 1.11, 6.526], [8.882, 1.98, 7.819]], "Si": [[2.65, 4.687, 7.189], [3.433, 9.362, 8.84], [3.495, 3.391, 9.884], [3.827, 1.036, 3.693], [7.519, 8.979, 0.041], [6.013, 6.852, 1.288], [7.49, 4.924, 6.504], [8.012, 7.816, 7.417], [1.631, 9.197, 3.763], [5.769, 2.482, 1.795], [0.747, 2.502, 10.044], [5.653, 1.266, 9.207], [2.065, 3.482, 2.51], [0.967, 6.279, 3.09], [4.779, 9.593, 1.275], [9.364, 9.673, 5.486], [4.353, 8.241, 4.486]], "Y": [[4.141, 4.625, 4.603], [6.027, 0.109, 6.291], [0.648, 8.992, 0.303], [9.133, 1.159, 2.471], [7.851, 7.523, 4.011], [0.452, 3.69, 5.392], [5.301, 6.269, 8.012], [2.832, 6.422, 0.191], [1.865, 7.618, 6.694]]}}, "run_times": ["a learned potential's quench at 7 K/ps in LAMMPS, 4 melts to a run, 4 runs (398 atoms): 3,213 to 4,668 s each on 4 vCPUs (AMD EPYC, Intel Xeon).", "a learned potential's quench of 6 small cells in LAMMPS (78 atoms): 238 s on 4 vCPUs (Intel Xeon).", "r²SCAN relaxation, 6 runs (78 atoms): 22 to 71 s each on 16 vCPUs (AMD EPYC, Intel Xeon).", "r²SCAN single point, 6 runs (78 atoms): 5 to 10 s each on 16 vCPUs (AMD EPYC, Intel Xeon).", "HSE06 single point, 6 runs (78 atoms): 12 to 39 s each on 16 vCPUs (AMD EPYC, Intel Xeon)."]}